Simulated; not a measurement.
{"series": "Ordered monolayers: R = octyl; bare TiN(100); 4.48 molecules per nm²", "what_changes": "the head", "about": "These values are gathered from the members' own records, and the series may have further members that aren't given here. A pair of members is compared in the methods that have both. The methods disagree on it if two put it in opposite orders, each by more than any stated margin, and it's otherwise too close to tell if one is within that margin. Signs are counted likewise. A percentage is null where the mean size is within the margin. Agreement between methods doesn't show that they're right.", "quantities": [{"quantity": "the energy of the equation, per molecule, in eV", "methods_and_checks": ["Plane-wave PAW DFT in VASP 6.6.1, at 0 K with no vibrations. rev-vdW-DF2 relaxed the structures, and r²SCAN+rVV10, optB88-vdW and BEEF-vdW are single points on those. These calculations missed our marks against measured monolayers, as their changes of work function are off by 69 to 87%, mostly too negative, and their energies are unchecked. A second, harder search of 55 random layers found a packing over 0.1 eV lower for 3 of them, by up to 0.3 eV (16%). It moved their changes of work function, which depend strongly on the packing, by about 0.14 eV (12%) on average, and by up to 1.6 eV."], "members": [{"member": "R–COOH → RCOO* + ½ H₂", "rev-vdW-DF2": -2.9, "r²SCAN+rVV10": -3.15, "optB88-vdW": -3.34, "BEEF-vdW": -2.63}, {"member": "R–C≡CH → RCC* + ½ H₂", "rev-vdW-DF2": -0.91, "r²SCAN+rVV10": -1.1, "optB88-vdW": -1.29, "BEEF-vdW": -0.8}, {"member": "R–NH₂ → RNH₂*", "rev-vdW-DF2": -1.41, "r²SCAN+rVV10": -1.5, "optB88-vdW": -1.71, "BEEF-vdW": -1.02}, {"member": "R–OH → RO* + ½ H₂", "rev-vdW-DF2": -1.87, "r²SCAN+rVV10": -2.07, "optB88-vdW": -2.28, "BEEF-vdW": -1.57}, {"member": "R–PO(OH)₂ → RPO₃* + H₂", "rev-vdW-DF2": -3.15, "r²SCAN+rVV10": -3.55, "optB88-vdW": -3.72, "BEEF-vdW": -2.66}, {"member": "R–PO(OH)₂ → RPO₃H* + ½ H₂", "rev-vdW-DF2": -3.65, "r²SCAN+rVV10": -4.01, "optB88-vdW": -4.13, "BEEF-vdW": -3.1}, {"member": "R–SH → RS* + ½ H₂", "rev-vdW-DF2": -1.78, "r²SCAN+rVV10": -1.94, "optB88-vdW": -2.13, "BEEF-vdW": -1.35}, {"member": "R–SO₃H → RSO₃* + ½ H₂", "rev-vdW-DF2": -3.19, "r²SCAN+rVV10": -3.55, "optB88-vdW": -3.69, "BEEF-vdW": -2.75}], "agreement": {"margin": 0.1, "all methods": {"on_each_member's_sign": {"agree": 8, "disagree": 0}, "on_each_pair's_order": {"agree": 25, "disagree": 0, "too_close_to_tell": 3}}, "r²SCAN+rVV10 against rev-vdW-DF2": {"on_each_member's_sign": {"agree": 8, "disagree": 0}, "on_each_pair's_order": {"agree": 26, "disagree": 0, "too_close_to_tell": 2}, "mean_difference": -0.251, "mean_absolute_difference_as_percent_of_the_mean_size": 10.7, "mean_absolute_difference_in_changes_between_members_as_percent_of_their_mean_size": 11.2}, "optB88-vdW against rev-vdW-DF2": {"on_each_member's_sign": {"agree": 8, "disagree": 0}, "on_each_pair's_order": {"agree": 26, "disagree": 0, "too_close_to_tell": 2}, "mean_difference": -0.429, "mean_absolute_difference_as_percent_of_the_mean_size": 18.2, "mean_absolute_difference_in_changes_between_members_as_percent_of_their_mean_size": 8.9}, "BEEF-vdW against rev-vdW-DF2": {"on_each_member's_sign": {"agree": 8, "disagree": 0}, "on_each_pair's_order": {"agree": 25, "disagree": 0, "too_close_to_tell": 3}, "mean_difference": 0.372, "mean_absolute_difference_as_percent_of_the_mean_size": 15.8, "mean_absolute_difference_in_changes_between_members_as_percent_of_their_mean_size": 14.0}}}, {"quantity": "the change of work function, in eV"}]}